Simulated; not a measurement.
{"series": "The size of Fe on a site of In in crystals with a gap, at the charge 0", "what_changes": "the host", "about": "These values are gathered from the members' own records, and the series may have further members that aren't given here. A pair of members is compared in the methods that have both. The methods disagree on it if two put it in opposite orders, each by more than any stated margin, and it's otherwise too close to tell if one is within that margin. Signs are counted likewise. A percentage is null where the mean size is within the margin. Agreement between methods doesn't show that they're right.", "quantities": [{"quantity": "the relaxation volume, in Å³", "methods_and_checks": ["Plane-wave PAW DFT, from supercells' stresses, with each method on its own lattice. Against measurements, and as a share of their mean size, HSE06 missed the volumes of 12 dopants in Si, Ge, GaAs and diamond by 20% on average, the pressure shifts of 16 levels in Si, Ge, GaAs and InP by 19%, and the traceless dipoles of 6 defects in Si and diamond by 26%, with every clear sign right. Most of those levels' shifts are largely the band's own. No other host was checked, and so no oxide or nitride."], "members": [{"member": "bixbyite In2O3", "HSE06": -6.8, "DD-r²SCAN": -6.6, "r²SCAN": -6.9}, {"member": "zinc-blende InP", "HSE06": -12.0, "DD-r²SCAN": -12.3, "r²SCAN": -13.5}], "agreement": {"margin": 0.7, "all methods": {"on_each_member's_sign": {"agree": 2, "disagree": 0}, "on_each_pair's_order": {"agree": 1, "disagree": 0}}, "DD-r²SCAN against HSE06": {"on_each_member's_sign": {"agree": 2, "disagree": 0}, "on_each_pair's_order": {"agree": 1, "disagree": 0}, "mean_difference": -0.05, "mean_absolute_difference_as_percent_of_the_mean_size": 2.7, "mean_absolute_difference_in_changes_between_members_as_percent_of_their_mean_size": 9.6}, "r²SCAN against HSE06": {"on_each_member's_sign": {"agree": 2, "disagree": 0}, "on_each_pair's_order": {"agree": 1, "disagree": 0}, "mean_difference": -0.8, "mean_absolute_difference_as_percent_of_the_mean_size": 8.5, "mean_absolute_difference_in_changes_between_members_as_percent_of_their_mean_size": 26.9}}}]}